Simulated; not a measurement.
{"series": "On SnF₄(001), one Sn atom takes one CH₃CN after another", "what_changes": "their number", "about": "These values are gathered from the members' own records, and the series may have further members that aren't given here. A pair of members is compared in the methods that have both. The methods disagree on it if two put it in opposite orders, each by more than any stated margin, and it's otherwise too close to tell if one is within that margin. Signs are counted likewise. A percentage is null where the mean size is within the margin. Agreement between methods doesn't show that they're right.", "quantities": [{"quantity": "the energy to take up the last ligand, in eV", "methods_and_checks": ["A model of a step in thermal atomic layer etching. Materials and reagents are varied systematically, so this pair needn't be a known or workable etch. Each value is the energy of its equation's right side less the left, so a large positive one is a very unfavourable step. What isn't in square brackets is a gas. Each gas is the one written molecule, though some would condense or form dimers, as those of Al and Ga do strongly. Plane-wave PAW DFT, with no zero-point terms. Learned potentials proposed the structures, r²SCAN+rVV10 converged them, and any other method is a single point on those. RPBE has no dispersion term, so can put a state that dispersion binds, as it does a large adsorbed molecule, far too high. This sort of step hasn't been checked against measurements on surfaces. With two or more ligands on the atom, one search alone can miss a far lower form. "], "members": [{"member": "1", "note": "[surface] + CH₃CN → [Sn with 1 CH₃CN].", "r²SCAN+rVV10": -1.05, "HSE06-D3(BJ)": -0.81, "rev-vdW-DF2": -1.14, "RPBE": -0.7, "ωB97M-V": -0.97}, {"member": "2", "note": "[Sn with 1 CH₃CN] + CH₃CN → [Sn with 2 CH₃CN]. By a learned potential, the surface with 2 CH₃CN on its Sn atom is metastable by about 0.4 eV.", "r²SCAN+rVV10": -0.68, "HSE06-D3(BJ)": -0.56, "rev-vdW-DF2": -0.5, "RPBE": 0.26, "ωB97M-V": -0.66}], "agreement": {"margin": 0.03, "all methods but RPBE": {"on_each_member's_sign": {"agree": 2, "disagree": 0}, "on_each_pair's_order": {"agree": 1, "disagree": 0}}, "all methods": {"on_each_member's_sign": {"agree": 1, "disagree": 1}, "on_each_pair's_order": {"agree": 1, "disagree": 0}}, "HSE06-D3(BJ) against r²SCAN+rVV10": {"on_each_member's_sign": {"agree": 2, "disagree": 0}, "on_each_pair's_order": {"agree": 1, "disagree": 0}, "mean_difference": 0.18, "mean_absolute_difference_as_percent_of_the_mean_size": 20.8, "mean_absolute_difference_in_changes_between_members_as_percent_of_their_mean_size": 32.4}, "rev-vdW-DF2 against r²SCAN+rVV10": {"on_each_member's_sign": {"agree": 2, "disagree": 0}, "on_each_pair's_order": {"agree": 1, "disagree": 0}, "mean_difference": 0.045, "mean_absolute_difference_as_percent_of_the_mean_size": 15.6, "mean_absolute_difference_in_changes_between_members_as_percent_of_their_mean_size": 73.0}, "ωB97M-V against r²SCAN+rVV10": {"on_each_member's_sign": {"agree": 2, "disagree": 0}, "on_each_pair's_order": {"agree": 1, "disagree": 0}, "mean_difference": 0.05, "mean_absolute_difference_as_percent_of_the_mean_size": 5.8, "mean_absolute_difference_in_changes_between_members_as_percent_of_their_mean_size": 16.2}, "RPBE against r²SCAN+rVV10": {"on_each_member's_sign": {"agree": 1, "disagree": 1}, "on_each_pair's_order": {"agree": 1, "disagree": 0}, "mean_difference": 0.645, "mean_absolute_difference_as_percent_of_the_mean_size": 74.6, "mean_absolute_difference_in_changes_between_members_as_percent_of_their_mean_size": 159.5}}}, {"quantity": "the energy for the atom to leave with its ligands, in eV", "methods_and_checks": ["A model of a step in thermal atomic layer etching. Materials and reagents are varied systematically, so this pair needn't be a known or workable etch. Each value is the energy of its equation's right side less the left, so a large positive one is a very unfavourable step. What isn't in square brackets is a gas. Each gas is the one written molecule, though some would condense or form dimers, as those of Al and Ga do strongly. Plane-wave PAW DFT, with no zero-point terms. Learned potentials proposed the structures, r²SCAN+rVV10 converged them, and any other method is a single point on those. RPBE has no dispersion term, so can put a state that dispersion binds, as it does a large adsorbed molecule, far too high. This sort of step hasn't been checked against measurements on surfaces. With two or more ligands on the atom, one search alone can miss a far lower form. "], "members": [{"member": "1", "note": "[Sn with 1 CH₃CN] → [vacancy] + SnF₄(CH₃CN).", "r²SCAN+rVV10": 4.74, "HSE06-D3(BJ)": 4.07, "rev-vdW-DF2": 3.7, "RPBE": 1.7, "ωB97M-V": 4.47}, {"member": "2", "note": "[Sn with 2 CH₃CN] → [vacancy] + SnF₄(CH₃CN)₂. By a learned potential, the surface with 2 CH₃CN on its Sn atom is metastable by about 0.4 eV.", "r²SCAN+rVV10": 4.84, "HSE06-D3(BJ)": 4.15, "rev-vdW-DF2": 3.75, "RPBE": 1.27, "ωB97M-V": 4.61}], "agreement": {"margin": 0.03, "all methods but RPBE": {"on_each_member's_sign": {"agree": 2, "disagree": 0}, "on_each_pair's_order": {"agree": 1, "disagree": 0}}, "all methods": {"on_each_member's_sign": {"agree": 2, "disagree": 0}, "on_each_pair's_order": {"agree": 0, "disagree": 1}}, "HSE06-D3(BJ) against r²SCAN+rVV10": {"on_each_member's_sign": {"agree": 2, "disagree": 0}, "on_each_pair's_order": {"agree": 1, "disagree": 0}, "mean_difference": -0.68, "mean_absolute_difference_as_percent_of_the_mean_size": 14.2, "mean_absolute_difference_in_changes_between_members_as_percent_of_their_mean_size": 20.0}, "rev-vdW-DF2 against r²SCAN+rVV10": {"on_each_member's_sign": {"agree": 2, "disagree": 0}, "on_each_pair's_order": {"agree": 1, "disagree": 0}, "mean_difference": -1.06, "mean_absolute_difference_as_percent_of_the_mean_size": 22.2, "mean_absolute_difference_in_changes_between_members_as_percent_of_their_mean_size": 50.0}, "ωB97M-V against r²SCAN+rVV10": {"on_each_member's_sign": {"agree": 2, "disagree": 0}, "on_each_pair's_order": {"agree": 1, "disagree": 0}, "mean_difference": -0.25, "mean_absolute_difference_as_percent_of_the_mean_size": 5.2, "mean_absolute_difference_in_changes_between_members_as_percent_of_their_mean_size": 40.0}, "RPBE against r²SCAN+rVV10": {"on_each_member's_sign": {"agree": 2, "disagree": 0}, "on_each_pair's_order": {"agree": 0, "disagree": 1}, "mean_difference": -3.3, "mean_absolute_difference_as_percent_of_the_mean_size": 69.0, "mean_absolute_difference_in_changes_between_members_as_percent_of_their_mean_size": 530.0}}}, {"quantity": "the energy of the whole removal from this site, in eV", "methods_and_checks": ["A model of a step in thermal atomic layer etching. Materials and reagents are varied systematically, so this pair needn't be a known or workable etch. Each value is the energy of its equation's right side less the left, so a large positive one is a very unfavourable step. What isn't in square brackets is a gas. Each gas is the one written molecule, though some would condense or form dimers, as those of Al and Ga do strongly. Plane-wave PAW DFT, with no zero-point terms. Learned potentials proposed the structures, r²SCAN+rVV10 converged them, and any other method is a single point on those. RPBE has no dispersion term, so can put a state that dispersion binds, as it does a large adsorbed molecule, far too high. This sort of step hasn't been checked against measurements on surfaces. With two or more ligands on the atom, one search alone can miss a far lower form. "], "members": [{"member": "1", "note": "[surface] + CH₃CN → [vacancy] + SnF₄(CH₃CN).", "r²SCAN+rVV10": 3.69, "HSE06-D3(BJ)": 3.26, "rev-vdW-DF2": 2.56, "RPBE": 1.0, "ωB97M-V": 3.5}, {"member": "2", "note": "[surface] + 2 CH₃CN → [vacancy] + SnF₄(CH₃CN)₂.", "r²SCAN+rVV10": 3.11, "HSE06-D3(BJ)": 2.79, "rev-vdW-DF2": 2.11, "RPBE": 0.82, "ωB97M-V": 2.98}], "agreement": {"margin": 0.03, "all methods but RPBE": {"on_each_member's_sign": {"agree": 2, "disagree": 0}, "on_each_pair's_order": {"agree": 1, "disagree": 0}}, "all methods": {"on_each_member's_sign": {"agree": 2, "disagree": 0}, "on_each_pair's_order": {"agree": 1, "disagree": 0}}, "HSE06-D3(BJ) against r²SCAN+rVV10": {"on_each_member's_sign": {"agree": 2, "disagree": 0}, "on_each_pair's_order": {"agree": 1, "disagree": 0}, "mean_difference": -0.375, "mean_absolute_difference_as_percent_of_the_mean_size": 11.0, "mean_absolute_difference_in_changes_between_members_as_percent_of_their_mean_size": 19.0}, "rev-vdW-DF2 against r²SCAN+rVV10": {"on_each_member's_sign": {"agree": 2, "disagree": 0}, "on_each_pair's_order": {"agree": 1, "disagree": 0}, "mean_difference": -1.06, "mean_absolute_difference_as_percent_of_the_mean_size": 31.3, "mean_absolute_difference_in_changes_between_members_as_percent_of_their_mean_size": 22.4}, "ωB97M-V against r²SCAN+rVV10": {"on_each_member's_sign": {"agree": 2, "disagree": 0}, "on_each_pair's_order": {"agree": 1, "disagree": 0}, "mean_difference": -0.16, "mean_absolute_difference_as_percent_of_the_mean_size": 4.7, "mean_absolute_difference_in_changes_between_members_as_percent_of_their_mean_size": 10.3}, "RPBE against r²SCAN+rVV10": {"on_each_member's_sign": {"agree": 2, "disagree": 0}, "on_each_pair's_order": {"agree": 1, "disagree": 0}, "mean_difference": -2.49, "mean_absolute_difference_as_percent_of_the_mean_size": 73.2, "mean_absolute_difference_in_changes_between_members_as_percent_of_their_mean_size": 69.0}}}, {"quantity": "the energy of the whole removal from the bulk crystal, in eV", "methods_and_checks": ["A model of a step in thermal atomic layer etching. Materials and reagents are varied systematically, so this pair needn't be a known or workable etch. Each value is the energy of its equation's right side less the left, so a large positive one is a very unfavourable step. What isn't in square brackets is a gas. Each gas is the one written molecule, though some would condense or form dimers, as those of Al and Ga do strongly. Plane-wave PAW DFT, with no zero-point terms. Learned potentials proposed the structures, r²SCAN+rVV10 converged them, and any other method is a single point on those. RPBE has no dispersion term, so can put a state that dispersion binds, as it does a large adsorbed molecule, far too high. This sort of step hasn't been checked against measurements on surfaces. With two or more ligands on the atom, one search alone can miss a far lower form. "], "members": [{"member": "1", "note": "[Sn's share of the crystal] + CH₃CN → SnF₄(CH₃CN).", "r²SCAN+rVV10": 1.26, "HSE06-D3(BJ)": 0.96, "rev-vdW-DF2": 0.75, "RPBE": -0.17, "ωB97M-V": 1.16}, {"member": "2", "note": "[Sn's share of the crystal] + 2 CH₃CN → SnF₄(CH₃CN)₂.", "r²SCAN+rVV10": 0.67, "HSE06-D3(BJ)": 0.49, "rev-vdW-DF2": 0.3, "RPBE": -0.35, "ωB97M-V": 0.65}], "agreement": {"margin": 0.03, "all methods but RPBE": {"on_each_member's_sign": {"agree": 2, "disagree": 0}, "on_each_pair's_order": {"agree": 1, "disagree": 0}}, "all methods": {"on_each_member's_sign": {"agree": 0, "disagree": 2}, "on_each_pair's_order": {"agree": 1, "disagree": 0}}, "HSE06-D3(BJ) against r²SCAN+rVV10": {"on_each_member's_sign": {"agree": 2, "disagree": 0}, "on_each_pair's_order": {"agree": 1, "disagree": 0}, "mean_difference": -0.24, "mean_absolute_difference_as_percent_of_the_mean_size": 24.9, "mean_absolute_difference_in_changes_between_members_as_percent_of_their_mean_size": 20.3}, "rev-vdW-DF2 against r²SCAN+rVV10": {"on_each_member's_sign": {"agree": 2, "disagree": 0}, "on_each_pair's_order": {"agree": 1, "disagree": 0}, "mean_difference": -0.44, "mean_absolute_difference_as_percent_of_the_mean_size": 45.6, "mean_absolute_difference_in_changes_between_members_as_percent_of_their_mean_size": 23.7}, "ωB97M-V against r²SCAN+rVV10": {"on_each_member's_sign": {"agree": 2, "disagree": 0}, "on_each_pair's_order": {"agree": 1, "disagree": 0}, "mean_difference": -0.06, "mean_absolute_difference_as_percent_of_the_mean_size": 6.2, "mean_absolute_difference_in_changes_between_members_as_percent_of_their_mean_size": 13.6}, "RPBE against r²SCAN+rVV10": {"on_each_member's_sign": {"agree": 0, "disagree": 2}, "on_each_pair's_order": {"agree": 1, "disagree": 0}, "mean_difference": -1.23, "mean_absolute_difference_as_percent_of_the_mean_size": 126.9, "mean_absolute_difference_in_changes_between_members_as_percent_of_their_mean_size": 69.5}}}]}